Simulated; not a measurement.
{"series": "O replaced by 2 F (4/3 for each (1×1) cell), on bare (-111) faces of the class: oxide", "what_changes": "the material, and with it the slab's cell and thickness", "about": "These values are gathered from the members' own records, and the series may have further members that aren't given here. A pair of members is compared in the methods that have both. The methods disagree on it if two put it in opposite orders, each by more than any stated margin, and it's otherwise too close to tell if one is within that margin. Signs are counted likewise. A percentage is null where the mean size is within the margin. Agreement between methods doesn't show that they're right.", "quantities": [{"quantity": "the mean energy of O(surface) + 2 HF(g) → 2 F(surface) + H₂O(g), in eV", "methods_and_checks": ["r²SCAN+rVV10, on the lowest structures that a search on learned potentials and DFT's relaxations found. A mean or a change counts from the starting surface. RPBE, rev-vdW-DF2 and HSE06 are single points on the r²SCAN+rVV10 structures and lattice, and of those only rev-vdW-DF2 has dispersion. The cell keeps the untreated lattice, so a modified layer can be strained. Energies have no zero-point, thermal or spin–orbit terms, and none is a barrier. These values haven't been checked against measurements."], "members": [{"member": "bare monoclinic HfO₂(-111), at 3.1 per nm²", "note": "The added atoms lie on the surface, and break none of its back bonds.", "r²SCAN+rVV10": -2.39, "RPBE": -1.68, "rev-vdW-DF2": -2.08, "HSE06": -2.08}, {"member": "bare monoclinic ZrO₂(-111), at 3.0 per nm²", "note": "The added atoms lie on the surface, and break none of its back bonds.", "r²SCAN+rVV10": -2.36, "RPBE": -1.65, "rev-vdW-DF2": -2.07, "HSE06": -2.05}], "agreement": {"margin": 0.03, "all methods": {"on_each_member's_sign": {"agree": 2, "disagree": 0}, "on_each_pair's_order": {"agree": 0, "disagree": 0, "too_close_to_tell": 1}}, "RPBE against r²SCAN+rVV10": {"on_each_member's_sign": {"agree": 2, "disagree": 0}, "on_each_pair's_order": {"agree": 0, "disagree": 0, "too_close_to_tell": 1}, "mean_difference": 0.71, "mean_absolute_difference_as_percent_of_the_mean_size": 29.9, "mean_absolute_difference_in_changes_between_members_as_percent_of_their_mean_size": 0.0}, "rev-vdW-DF2 against r²SCAN+rVV10": {"on_each_member's_sign": {"agree": 2, "disagree": 0}, "on_each_pair's_order": {"agree": 0, "disagree": 0, "too_close_to_tell": 1}, "mean_difference": 0.3, "mean_absolute_difference_as_percent_of_the_mean_size": 12.6, "mean_absolute_difference_in_changes_between_members_as_percent_of_their_mean_size": 66.7}, "HSE06 against r²SCAN+rVV10": {"on_each_member's_sign": {"agree": 2, "disagree": 0}, "on_each_pair's_order": {"agree": 0, "disagree": 0, "too_close_to_tell": 1}, "mean_difference": 0.31, "mean_absolute_difference_as_percent_of_the_mean_size": 13.1, "mean_absolute_difference_in_changes_between_members_as_percent_of_their_mean_size": 0.0}}}, {"quantity": "the rise of the vacuum level over the slab's inside, in eV", "methods_and_checks": ["r²SCAN+rVV10, on the lowest structures that a search on learned potentials and DFT's relaxations found. A mean or a change counts from the starting surface. RPBE, rev-vdW-DF2 and HSE06 are single points on the r²SCAN+rVV10 structures and lattice, and of those only rev-vdW-DF2 has dispersion. The cell keeps the untreated lattice, so a modified layer can be strained. Energies have no zero-point, thermal or spin–orbit terms, and none is a barrier. These values haven't been checked against measurements."], "members": [{"member": "bare monoclinic HfO₂(-111), at 3.1 per nm²", "r²SCAN+rVV10": 0.54, "RPBE": 0.55, "rev-vdW-DF2": 0.52, "HSE06": 0.59}, {"member": "bare monoclinic ZrO₂(-111), at 3.0 per nm²", "r²SCAN+rVV10": 0.56, "RPBE": 0.57, "rev-vdW-DF2": 0.54, "HSE06": 0.59}], "agreement": {"margin": 0.03, "all methods": {"on_each_member's_sign": {"agree": 2, "disagree": 0}, "on_each_pair's_order": {"agree": 0, "disagree": 0, "too_close_to_tell": 1}}, "RPBE against r²SCAN+rVV10": {"on_each_member's_sign": {"agree": 2, "disagree": 0}, "on_each_pair's_order": {"agree": 0, "disagree": 0, "too_close_to_tell": 1}, "mean_difference": 0.01, "mean_absolute_difference_as_percent_of_the_mean_size": 1.8, "mean_absolute_difference_in_changes_between_members_as_percent_of_their_mean_size": null}, "rev-vdW-DF2 against r²SCAN+rVV10": {"on_each_member's_sign": {"agree": 2, "disagree": 0}, "on_each_pair's_order": {"agree": 0, "disagree": 0, "too_close_to_tell": 1}, "mean_difference": -0.02, "mean_absolute_difference_as_percent_of_the_mean_size": 3.6, "mean_absolute_difference_in_changes_between_members_as_percent_of_their_mean_size": null}, "HSE06 against r²SCAN+rVV10": {"on_each_member's_sign": {"agree": 2, "disagree": 0}, "on_each_pair's_order": {"agree": 0, "disagree": 0, "too_close_to_tell": 1}, "mean_difference": 0.04, "mean_absolute_difference_as_percent_of_the_mean_size": 7.3, "mean_absolute_difference_in_changes_between_members_as_percent_of_their_mean_size": null}}}]}